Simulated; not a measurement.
{"material": "LuNi4B", "structure_type": "space group P6/mmm", "space_group": "P6/mmm (191)", "method": "Plane-wave PAW DFT, on a perfect, fully ordered crystal. r²SCAN, PBEsol and RPBE each relaxed it at 0 K within its space group, and searched its primitive cell for a lower electronic or magnetic state. Each keeps its own lattice. The main method is r²SCAN, whose lattice and moments any further method takes, with no such search. Spin–orbit coupling is left out unless it's named. The values are thermal means at 295 K over the interpolated bands' Fermi surface, of both spins. ρλ is the resistivity times the mean free path if every state has the same path, and at equal specularity and reflection a lower one usually means that walls and grain boundaries cost less. Its mean is that of the mean conductivity. The ballistic conductance is per area of the named plane. Sheets are counted in the double-zone scheme where the space group sticks bands together. A separate HSE06 run did search for a lower state, and the doubts give its result. These values have no lab check of their own.", "conventional_cell_by_method": {"r²SCAN": {"a_A": 4.8844, "c_A": 6.8639}, "PBEsol": {"a_A": 4.8594, "c_A": 6.8579}, "RPBE": {"a_A": 4.9858, "c_A": 6.9951}}, "primitive_cell_in_r²SCAN": {"vectors_A": [[4.8844, 0.0, 0.0], [-2.4422, 4.23, 0.0], [0.0, 0.0, 6.8639]], "fractional_sites": [["Lu", 0.0, 0.0, 0.0], ["Lu", 0.0, 0.0, 0.5], ["Ni", 0.3333, 0.6667, 0.0], ["Ni", 0.6667, 0.3333, 0.0], ["Ni", 0.5, 0.0, 0.2907], ["Ni", 0.0, 0.5, 0.2907], ["Ni", 0.5, 0.5, 0.2907], ["Ni", 0.0, 0.5, 0.7093], ["Ni", 0.5, 0.0, 0.7093], ["Ni", 0.5, 0.5, 0.7093], ["B", 0.3333, 0.6667, 0.5], ["B", 0.6667, 0.3333, 0.5]]}, "doubts": ["Some of these results are doubtful; see the notes after them."], "by_method": {"r²SCAN": {"rho_lambda_1e-16_ohm_m2": {"along a": 22.3, "along c": 8.93, "mean": 14.9}, "ballistic_conductance_1e15_S_m2": {"(0001)": 0.66, "(10-10)": 0.365, "(11-20)": 0.368, "(10-11)": 0.509, "mean over all planes": 0.504}, "area_of_both_spins_per_A2": 20.6, "mean_speed_1e5_m_s": 4.41, "states_per_eV_and_atom": 0.372}, "PBEsol": {"rho_lambda_1e-16_ohm_m2": {"along a": 21.9, "along c": 8.86, "mean": 14.7}, "ballistic_conductance_1e15_S_m2": {"(0001)": 0.666, "(10-10)": 0.373, "(11-20)": 0.375, "(10-11)": 0.515, "mean over all planes": 0.511}, "area_of_both_spins_per_A2": 20.8, "mean_speed_1e5_m_s": 4.25, "states_per_eV_and_atom": 0.383}, "RPBE": {"rho_lambda_1e-16_ohm_m2": {"along a": 23.5, "along c": 9.43, "mean": 15.7}, "ballistic_conductance_1e15_S_m2": {"(0001)": 0.627, "(10-10)": 0.347, "(11-20)": 0.35, "(10-11)": 0.483, "mean over all planes": 0.478}, "area_of_both_spins_per_A2": 19.5, "mean_speed_1e5_m_s": 4.06, "states_per_eV_and_atom": 0.41}, "r²SCAN with spin–orbit coupling": {"rho_lambda_1e-16_ohm_m2": {"along a": 22.8, "along c": 8.94, "mean": 15.0}, "ballistic_conductance_1e15_S_m2": {"(0001)": 0.657, "(10-10)": 0.357, "(11-20)": 0.361, "(10-11)": 0.504, "mean over all planes": 0.498}, "area_of_both_spins_per_A2": 20.3, "mean_speed_1e5_m_s": 4.34, "states_per_eV_and_atom": 0.375}, "LAK": {"rho_lambda_1e-16_ohm_m2": {"along a": 22.4, "along c": 8.93, "mean": 14.9}, "ballistic_conductance_1e15_S_m2": {"(0001)": 0.66, "(10-10)": 0.364, "(11-20)": 0.368, "(10-11)": 0.509, "mean over all planes": 0.504}, "area_of_both_spins_per_A2": 20.5, "mean_speed_1e5_m_s": 4.37, "states_per_eV_and_atom": 0.375}, "TASK": {"rho_lambda_1e-16_ohm_m2": {"along a": 22.5, "along c": 8.79, "mean": 14.8}, "ballistic_conductance_1e15_S_m2": {"(0001)": 0.668, "(10-10)": 0.363, "(11-20)": 0.366, "(10-11)": 0.512, "mean over all planes": 0.507}, "area_of_both_spins_per_A2": 20.7, "mean_speed_1e5_m_s": 4.64, "states_per_eV_and_atom": 0.36}, "HSE06": {"rho_lambda_1e-16_ohm_m2": {"along a": 25.5, "along c": 9.4, "mean": 16.2}, "ballistic_conductance_1e15_S_m2": {"(0001)": 0.624, "(10-10)": 0.322, "(11-20)": 0.328, "(10-11)": 0.466, "mean over all planes": 0.462}, "area_of_both_spins_per_A2": 18.8, "mean_speed_1e5_m_s": 6.22, "states_per_eV_and_atom": 0.24}}, "mean_rho_lambda": {"range_across_methods_as_percent_of_their_mean": 10.0, "over_copper's_in_the_same_functional": {"r²SCAN": 2.26, "PBEsol": 2.25, "RPBE": 2.27, "r²SCAN with spin–orbit coupling": 2.28, "LAK": 2.26, "TASK": 2.25, "HSE06": 2.47}}, "sheets_in_r²SCAN_at_0_K_with_at_least_1_percent_of_the_area": [{"copies": 1, "form": "open", "percent_of_the_area": 46.0, "mean_speed_1e5_m_s": 4.36}, {"copies": 1, "form": "open", "percent_of_the_area": 44.0, "mean_speed_1e5_m_s": 4.47}, {"copies": 2, "form": "closed, around holes", "percent_of_the_area": 5.0, "mean_speed_1e5_m_s": 4.59}, {"copies": 6, "form": "closed, around electrons", "percent_of_the_area": 3.0, "mean_speed_1e5_m_s": 3.77}, {"copies": 4, "form": "closed, around electrons", "percent_of_the_area": 1.9, "mean_speed_1e5_m_s": 4.39}], "percent_of_the_projected_states_within_0.1_eV_of_the_Fermi_level_in_r²SCAN": {"Lu s": 4, "Lu d": 11, "Ni s": 6, "Ni p": 4, "Ni d": 63, "B s": 1, "B p": 10}, "notes_on_the_results": {"doubts": ["In HSE06 the program warned of a possible lower state, with a gap or unpaired spins, though true metals can get that warning too. A search of the primitive cell found one 19 meV an atom lower, with moments of up to 0.75 µB and a lower symmetry than the crystal's. All other HSE06 values here are of the higher state. In HSE06 the lower one's mean ρλ is 14.2e-16 Ω m², or 0.875 times the higher one's. Hybrids tend to overstate metals' magnetism, and no finer mesh was tried, so the real crystal may have no such state."]}, "run_times": ["r²SCAN relaxation of the crystal, with a search for lower electronic states, in the DFT code (12 atoms): 290 s on 32 vCPUs (AMD EPYC 9755).", "PBEsol relaxation of the crystal, with a search for lower electronic states, in the DFT code (12 atoms): 77 s on 32 vCPUs (Intel Xeon).", "RPBE relaxation of the crystal, with a search for lower electronic states, in the DFT code (12 atoms): 111 s on 32 vCPUs (AMD EPYC 9755).", "r²SCAN Fermi surface, in the DFT code (12 atoms): 53 s on 16 vCPUs (Intel Xeon 6975P-C).", "PBEsol Fermi surface, in the DFT code (12 atoms): 29 s on 16 vCPUs (Intel Xeon 6975P-C).", "RPBE Fermi surface, in the DFT code (12 atoms): 55 s on 16 vCPUs (Intel Xeon).", "r²SCAN with spin–orbit coupling Fermi surface, in the DFT code (12 atoms): 106 s on 16 vCPUs (Intel Xeon 6975P-C).", "LAK Fermi surface, in the DFT code (12 atoms): 52 s on 16 vCPUs (Intel Xeon 6975P-C).", "TASK Fermi surface, in the DFT code (12 atoms): 74 s on 16 vCPUs (Intel Xeon Platinum 8488C).", "HSE06 Fermi surface, in the DFT code (12 atoms): 121 s on 16 vCPUs (Intel Xeon).", "HSE06 Fermi surface after a search for lower electronic states, in the DFT code (12 atoms): 2,200 s on 16 vCPUs (AMD EPYC)."]}